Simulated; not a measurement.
{"reaction": "Cu(iPr-amd) + SiH(CH3)3 → CuH + Si(CH3)3(N(C(CH3)(NCH(CH3)2))(CH(CH3)2))", "what": "Exchange of ligands in the gas: iPr-amd on Cu changes places with H on the Si of SiH(CH3)3.", "abbreviations": {"iPr-amd": "N,N'-diisopropylacetamidinate, C8H17N2"}, "about": "One reaction of two uncharged molecules in the gas. The first is a precursor for atomic layer or chemical vapour deposition, a fragment of one or the product of its earlier exchanges, and the other a co-reactant, etchant, by-product or radical that it may meet. Such reactions run where doses overlap, and are only analogues of those on a surface. The reaction was listed by rule, so the same pair may react faster in another way, and its molecules may never have been made. Each is taken as a monomer, though some, such as BH3 and many of Al's, dimerise. Formulas show which atoms are joined, and no multiple bonds.", "method": {"program": "PySCF 2.15.1, in Gaussian basis sets with density fitting. Elements beyond Kr have scalar-relativistic core potentials, and lighter ones no relativity.", "search": "The learned potential OrbMol-v2 searched each molecule's shapes, conformers and spins. It sought the path from random guesses with the bonds half made, and by drawing the free molecules together, and followed each saddle down on both sides. Isomers of one complex are taken to interconvert freely.", "structures": "The lowest few forms of each molecule and the lowest path's saddles were relaxed in ωB97X-D3(BJ), in def2-TZVP with def2-SVP on C and H. So were that path's intermediates, and the reactants' complex and the deepest one where the potential binds them by over 34 kJ/mol, in one whole spin. That functional also gave the harmonic vibrations (by finite differences), the dipoles, the Mayer bond orders and the Hirshfeld charges, whose free atoms are spherical, spin-restricted Hartree–Fock ones.", "energies": "Single points on those structures in def2-TZVPD, with no counterpoise correction. ωB97M-V is the main method, and each molecule has the spin that is lowest in it. Open shells are unrestricted, and so is a singlet saddle, pair's complex or molecule with a partly filled d shell, where ωB97X-D3(BJ) finds that lower. Those states were tested for stability only in that functional, from which the others start. The d⁰ molecules of Cr, Ru and Os were tested too, unless a doubt says otherwise, but are taken as open shells only where all four functionals prefer that by 8 kJ/mol or more, since exact exchange favours it. Other singlet molecules are restricted and untested. r²SCAN has no exact exchange, and usually puts barriers too low. Spin–orbit coupling is left out, but for the levels of free O, OH and halogen atoms, which are from separate first-order PBE0 runs in our DFT code.", "thermal_terms": "Ideal gases at 1 bar, of rigid rotors with unscaled harmonic vibrations, each in one conformer. The entropy of modes under about 100 cm⁻¹ is damped by Grimme's formula. All the methods share these terms.", "rates": "Transition-state theory from the free reactants over each saddle, with Eckart's tunnelling. That is in series with their meeting, as hard spheres 5 Å across, and with the products' parting, by detailed balance with such a meeting (or for a single product, with its falling apart at kT/h). They're forward rates, in the limit of high pressure, with any complex in a steady state. An error of 10 kJ/mol changes one eightfold at 300 °C. The shared entropies' error can be tenfold too, and isn't in the spread."}, "known_errors": ["Against measurements on small molecules, ωB97M-V missed three of our five marks. Its reaction enthalpies are off by 7 kJ/mol on average (8%) in 27 cases with no transition metal, which passed, and by 20 (24%) in 14 with one, which missed. Its 16 rates of abstraction are off threefold on average, which passed. Its 12 other rates are off twentyfold, and their changes between like cases by 106%, which missed. The worst are its only two of transition metals: Ti(NMe2)4 with NH3 is ten million times too slow, for no known reason, and Fe(CO)4 with H2, which changes spin, 20,000 times too fast. Its 20 activation energies are off by 7 kJ/mol (42%), which missed. In that order CCSD(T), which lacks that Ti case, is off by 6%, 16%, elevenfold, eightfold and 21%. Four more cases have no calculated rate. Nearly all the rates are of silanes and germanes, and none is of Mo, W, Ru, Rh or Ir, nor of an exchange between centres, a silylation, an addition to an oxo or a transfer of O.", "In 47 random cases with a rate, most of them small, a separate search from other random starts gave one over ten times higher in 1 (2%), by 300,000 times, and over ten times lower in 2.", "DFT refines only the potential's lowest saddle for a stage, unless that fails. "], "molecules": {"Cu(iPr-amd)": {"spin": "singlet", "reacting_bonds": ["Cu–N 2.02 Å, order 0.49; summed over that group's 2 donor atoms, 0.97"], "charges_e": ["Cu +0.36"], "dipole_D": 0.46, "symmetry_number": 2}, "SiH(CH3)3": {"spin": "singlet", "reacting_bonds": ["Si–H 1.49 Å, order 0.94"], "charges_e": ["Si +0.36"], "dipole_D": 0.64, "symmetry_number": 3}, "CuH": {"spin": "singlet", "reacting_bonds": ["Cu–H 1.49 Å, order 1.02"], "charges_e": ["Cu +0.20"], "dipole_D": 3.02, "symmetry_number": 1}, "Si(CH3)3(N(C(CH3)(NCH(CH3)2))(CH(CH3)2))": {"spin": "singlet", "reacting_bonds": ["Si–N 1.78 Å, order 0.91; summed over that group's 2 donor atoms, 1.04"], "charges_e": ["Si +0.41"], "dipole_D": 2.24, "symmetry_number": 1}}, "reaction_enthalpy_at_298_K_kJ_mol": {"ωB97M-V": 9.4, "PW6B95-D3(BJ)": 16.2, "PBE0-D3(BJ)": 15.3, "r²SCAN-D4": 20.9, "range": "11.5 kJ/mol, 74% of their mean size", "signs": "agree"}, "of_which_zero_point_kJ_mol": -1.4, "reaction_entropy_at_298_K_J_mol_K": -38.9, "ωB97M-V_reaction_free_energy_at_1_bar_kJ_mol": {"100 °C": 24.0, "200 °C": 27.8, "300 °C": 31.4, "400 °C": 35.0}, "paths": [{"whole_spin": "singlet", "tries": 208, "path": "The lowest found. A lower one may exist.", "stages": [{"saddle_between": "the reactants' complex and the products' complex, by descents on the potential, whose saddle is like this one", "imaginary_mode_cm-1": "170i", "enthalpy_over_the_free_reactants_at_298_K_kJ_mol": {"ωB97M-V": 7.6, "PW6B95-D3(BJ)": 5.5, "PBE0-D3(BJ)": -0.3, "r²SCAN-D4": -19.5, "range": "27.1 kJ/mol, 329% of their mean size", "signs": "differ"}, "of_which_zero_point_kJ_mol": 6.2, "entropy_at_298_K_J_mol_K": -201.4, "parting": ["Cu–N 1.90 Å, order 0.57", "Si–H 1.84 Å, order 0.36"], "forming": ["Cu–H 1.55 Å, order 0.55", "Si–N 2.31 Å, order 0.36"], "other_bonds_between_the_two": ["Cu–Si 2.35 Å, order 0.55"], "charge_on_the_first_reactants_atoms_e": 0.18, "structure_Å": "Cu 0.00 0.00 0.00; C -2.58 -2.25 -2.14; H -2.25 -2.03 -3.17; H -2.66 -3.34 -2.02; H -3.58 -1.82 -2.01; C -1.63 -1.63 -1.13; N -0.82 -2.36 -0.37; C -0.42 -3.69 -0.82; H -0.71 -3.82 -1.88; C 1.11 -3.81 -0.81; H 1.55 -3.02 -1.45; H 1.43 -4.79 -1.20; H 1.52 -3.69 0.20; C -1.11 -4.82 -0.04; H -2.20 -4.75 -0.14; H -0.79 -5.80 -0.42; H -0.87 -4.78 1.03; N -1.61 -0.30 -0.97; C -2.60 0.60 -1.54; H -2.94 0.23 -2.52; C -3.81 0.73 -0.62; H -4.56 1.42 -1.03; H -3.50 1.11 0.37; H -4.30 -0.25 -0.46; C -1.93 1.96 -1.76; H -2.64 2.69 -2.18; H -1.57 2.36 -0.79; H -1.07 1.87 -2.44; C 0.65 -2.85 2.51; H 0.33 -2.92 3.56; H 1.71 -2.55 2.51; H 0.57 -3.84 2.07; Si -0.42 -1.52 1.74; H 1.01 -0.68 0.95; C -2.25 -1.96 1.95; H -2.49 -2.98 1.60; H -2.51 -1.88 3.02; H -2.89 -1.25 1.40; C -0.34 -0.08 3.00; H -0.83 -0.36 3.95; H -0.86 0.81 2.61; H 0.70 0.21 3.20"}], "lowest_complexes_found": [{"what": "the products' complex", "enthalpy_over_the_free_reactants_at_298_K_kJ_mol": {"ωB97M-V": -129.3, "PW6B95-D3(BJ)": -125.1, "PBE0-D3(BJ)": -128.9, "r²SCAN-D4": -146.1, "range": "21.0 kJ/mol, 16% of their mean size", "signs": "agree"}, "entropy_at_298_K_J_mol_K": -187.8, "parting": ["Cu–N 1.96 Å, order 0.42", "Si–H 4.14 Å, order 0.00"], "forming": ["Cu–H 1.52 Å, order 0.98", "Si–N 1.78 Å, order 0.92"], "charge_on_the_first_reactants_atoms_e": 0.16}, {"what": "the reactants' complex", "enthalpy_over_the_free_reactants_at_298_K_kJ_mol": {"ωB97M-V": -97.9, "PW6B95-D3(BJ)": -97.9, "PBE0-D3(BJ)": -108.3, "r²SCAN-D4": -131.6, "range": "33.7 kJ/mol, 31% of their mean size", "signs": "agree"}, "entropy_at_298_K_J_mol_K": -163.5, "parting": ["Cu–N 2.02 Å, order 0.50; summed over that group's 2 donor atoms, 0.96", "Si–H 1.61 Å, order 0.49"], "forming": ["Cu–H 1.55 Å, order 0.44", "Si–N 3.91 Å, order 0.00"], "other_bonds_between_the_two": ["Cu–Si 2.42 Å, order 0.49"], "charge_on_the_first_reactants_atoms_e": -0.02}]}], "rates": {"°C": [100, 200, 300, 400], "log10_rate_constant_cm3_per_molecule_and_s": {"ωB97M-V": [-18.0, -17.6, -17.3, -17.1], "PW6B95-D3(BJ)": [-17.7, -17.4, -17.2, -17.0], "PBE0-D3(BJ)": [-16.9, -16.8, -16.6, -16.5], "r²SCAN-D4": [-14.7, -14.7, -14.9, -15.0], "range": [3.3, 2.9, 2.4, 2.1]}, "ωB97M-V_log10_chance_per_collision": [-8.5, -8.2, -7.9, -7.7], "ωB97M-V_limited_at_300_°C_by": "a saddle", "ωB97M-V_tunnelling_factor_at_the_highest_saddle": [1.0, 1.0, 1.0, 1.0]}, "run_times": ["search over shapes, conformers and spins, with the learned potential OrbMol-v2, 2 runs (28 to 40 atoms): 116 to 343 s each on 16 vCPUs (AMD EPYC).", "ωB97X-D3(BJ) relaxations and vibrations, and single points in four functionals, in PySCF, 3 runs (2 to 40 atoms): 14 to 5,245 s each on 16 vCPUs (AMD EPYC).", "search over shapes, conformers and spins, with the learned potential OrbMol-v2, 2 runs (2 to 14 atoms): 10 to 17 s each on 4 vCPUs (AMD EPYC, Intel Xeon).", "ωB97X-D3(BJ) relaxations and vibrations, and single points in four functionals, in PySCF (14 atoms): 213 s on 4 vCPUs (AMD EPYC).", "search for a reaction's path, with the learned potential OrbMol-v2, 2 runs (42 atoms): 2,574 to 3,396 s each on 16 vCPUs (AMD EPYC).", "ωB97X-D3(BJ) saddle search and vibrations, and single points in four functionals, in PySCF (42 atoms): 7,458 s on 32 vCPUs (AMD EPYC).", "ωB97X-D3(BJ) relaxation of a complex, its vibrations, and single points in four functionals, in PySCF, 2 runs (42 atoms): 6,961 to 7,275 s each on 32 vCPUs (AMD EPYC)."]}